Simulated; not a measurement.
{"property": "local vibrational modes of a defect", "host": "α-Al₂O₃", "formula": "Al2O3", "defect": "Mg on a site of Al paired with an interstitial H", "symbol": "Mg_Al–H_i", "charge": "0", "space_group_of_the_host": "R-3c", "series": ["Local modes of an interstitial H paired with another defect, in α-Al₂O₃", "Local modes of Mg_Al–H_i in α-Al₂O₃, by charge", "Local modes of Mg_Al–H_i(0) across hosts"], "method": "Every value is calculated by DFT, and not measured, in the plane-wave PAW program VASP 6.6.1, and is in the meta-GGA r²SCAN unless it's under another method's name. The cell has 80 sites, on the lattice of r²SCAN in our DFT code, with one mean-value k-point, a cutoff of 500 eV and the PAW files Al, H_GW, Mg and O_GW_new. Each run began with a rough one in PBEsol. The form and spin that it starts from were the lowest at this charge in HSE06, in a search of many sites, shapes and spins in our DFT code, on an earlier build, in which this charge is stable for some Fermi levels. That leaves out states whose carrier spreads into the host's bands. Such a search misses a lower form in about 4% of cases. r²SCAN relaxed that start, and moved the light atom (H#1) by ±0.02 Å along three axes. The other force constants began as the perfect supercell's in r²SCAN, with guessed springs for new bonds. Those that a local mode needs were then calculated, by further moves along it, until at least 95% of it lay along calculated moves. That analysis is by our own code. To compare methods, the screened hybrid HSE06 and the GGAs PBEsol and RPBE were each set to relax the defect in that cell, and to move it there along the highest of those modes, up to three (only the highest of a degenerate set), allowing for a small change in their shape. As a check, r²SCAN did the same in a larger cell, of 190 sites. All keep that one lattice. Each method's own would change its values. A stretch's anharmonic levels solve Schrödinger's equation on r²SCAN's curve along that mode alone. That leaves out its coupling to bends, rotation and the neighbours' own motion, which matters most for H between two atoms or in a strong hydrogen bond. There is no dispersion term, spin–orbit coupling, temperature or zero-point expansion of the lattice.", "lab_check": "For modes of H, r²SCAN passed a check against 43 measured lines, mostly stretches, in Si, Ge, III–V and II–VI compounds and oxides. Taking the anharmonic fundamental where one is given, it was 3.3% off on average and 12% at worst, and its changes between defects in one host were 15% off, with the right sign in all 61 that were over 3%. Ten of those stretches have only a harmonic value, which was 5% too high on average. With the same anharmonic shifts, HSE06 was about 4% off (mostly too high), PBEsol 6% (mostly too low) and RPBE 3%. Over both H and heavier atoms, 45 isotope shifts were 4.6% off. Most of the measured lines were read in abstracts, reviews and tables, and no mode in a gap of the host's bands was among them.", "known_error": "In 95 defects in oxides, nitrides and other crystals with wide gaps, a cell of about twice this size changed local modes by 0.5% on average and 2.6% at most, but for one that relaxed otherwise. A 2×2×2 k-mesh changed those of about 120 defects by 0.2% on average and 3% at most. Harder PAW files at 950 eV changed 115 defects' modes by 0.5% on average and 7% at most. Moving every atom changed three defects' by at most 0.2%. A mode near a band's edge can count as local in one cell and not in another, and one can be missed if it's weakly localised, above all in a gap, or if it lies mostly on a displaced neighbour. Under 1,000 cm⁻¹ HSE06's values, which come from its forces, are now and then rough. ", "definitions": "A local mode here lies outside the perfect crystal's phonon bands (over 1% above their top, or in a gap and 2.5% clear of them), and has at least 30% of its kinetic energy on the light atoms and their neighbours. The defect's other atoms may have modes of their own, which are given apart, and only where they were calculated and lie over 2% above the bands. The point group is that of the atoms within about 3 Å of the defect, to 0.05 Å. Modes that it makes degenerate are given as one, at their mean, since the cell's shape and its k-points can split them, and can lower the point group too. Wavenumbers are harmonic unless they're called anharmonic, and are for each element's commonest isotope. Whether a mode shows in infrared absorption or Raman scattering isn't calculated. A light atom's force constants and own wavenumbers are with every other atom held, along its three principal axes, and aren't lines of a spectrum. Its quartiles are those of the wavenumbers among which its kinetic energy along that axis is shared once all atoms move. Inside the host's bands these are rough, since they rest mostly on the perfect crystal's force constants, and are no sharp lines. A small v is a vacancy.", "structure_in_r²SCAN": {"shape": "One H lies between the sites, with 1 O at 1.00 Å. One Mg lies on a 6-fold site of Al, with 6 O at 1.87 to 2.22 Å and 1 H at 1.97 Å. Those two atoms are 1.97 Å apart.", "point_group": "C1", "atoms_Å": {"H#1": "0.000 0.000 0.000", "O#2": "0.017 0.632 0.773", "Mg#3": "-1.702 0.775 -0.623", "O#4": "-0.765 -0.814 -1.303"}, "largest_force_left_eV/Å": 0.007}, "electrons_in_r²SCAN": {"net_spin_μB": 0, "least_gap_within_one_spin_at_the_k_point_eV": 8.02, "energies_of_other_net_spins_above_it_unrelaxed_eV": {"2 μB": 8.03}}, "top_of_the_host's_phonon_bands_in_r²SCAN": "877 cm⁻¹, from the force constants of a perfect cell of 190 sites. Those lack the long-range field of the longest longitudinal optical waves, which may lie higher, or in a gap. Without that field a gap among the optical bands can also close, and a mode in it then isn't listed.", "local_modes": [{"r²SCAN_wavenumber_cm⁻¹": 3090, "degeneracy": 1, "lies": "252% above the host's phonon bands", "motion": "It mainly stretches O#2–H#1.", "shares_of_its_kinetic_energy": {"H#1": 0.94, "O#2": 0.06}, "moves_for_a_longest_of_1": {"H#1": "0.02 -0.63 -0.78", "O#2": "0.00 0.04 0.05"}, "changes_of_bonds_with_those_moves": {"H#1–O#2": 1.06}, "direction_of_H#1's_move": "39° from the c axis", "isotopes_in_r²SCAN": [{"change": "D in place of H at H#1", "wavenumber_cm⁻¹": 2254, "shift_cm⁻¹": -836.2, "ratio_of_H's_to_D's": 1.371}, {"change": "¹⁸O in place of ¹⁶O at O#2", "wavenumber_cm⁻¹": 3079, "shift_cm⁻¹": -10.4}], "anharmonic_in_r²SCAN": {"fundamental_cm⁻¹": "not given, as the stretch pulls on the neighbours too hard for one coordinate to describe it, which makes its harmonic value rough too", "change_in_O#2–H#1_in_Å_and_energy_in_eV": ["-0.273 2.860", "-0.136 0.459", "0.000 0.000", "0.136 0.213", "0.273 0.592", "0.409 0.929", "0.545 1.166", "0.682 1.320"]}, "by_method_cm⁻¹": {"r²SCAN": 3090, "HSE06": 3191, "PBEsol": 2779, "RPBE": 2973, "r²SCAN in the larger cell": 3086}, "methods'_range_as_%_of_their_mean": 13.7}, {"r²SCAN_wavenumber_cm⁻¹": 1362, "degeneracy": 1, "lies": "55% above the host's phonon bands", "motion": "H#1 moves across its bond to O#2: a bend, or wag.", "shares_of_its_kinetic_energy": {"H#1": 0.96}, "moves_for_a_longest_of_1": {"H#1": "0.60 -0.61 0.51"}, "changes_of_bonds_with_those_moves": {"H#1–Mg#3": 0.95}, "direction_of_H#1's_move": "59° from the c axis", "isotopes_in_r²SCAN": [{"change": "D in place of H at H#1", "wavenumber_cm⁻¹": 988, "shift_cm⁻¹": -373.8, "ratio_of_H's_to_D's": 1.378}], "by_method_cm⁻¹": {"r²SCAN": 1362, "HSE06": 1375, "PBEsol": 1364, "RPBE": 1346, "r²SCAN in the larger cell": 1365}, "methods'_range_as_%_of_their_mean": 2.1}, {"r²SCAN_wavenumber_cm⁻¹": 1040, "degeneracy": 1, "lies": "19% above the host's phonon bands", "motion": "H#1 moves across its bond to O#2: a bend, or wag.", "shares_of_its_kinetic_energy": {"H#1": 0.81, "O#2": 0.08}, "moves_for_a_longest_of_1": {"H#1": "0.80 0.47 -0.38", "O#2": "-0.05 -0.05 0.03"}, "changes_of_bonds_with_those_moves": {"H#1–Mg#3": 0.4}, "direction_of_H#1's_move": "68° from the c axis", "isotopes_in_r²SCAN": [{"change": "D in place of H at H#1", "no_value": "It then mixes with other modes, or no longer counts as local."}, {"change": "¹⁸O in place of ¹⁶O at O#2", "wavenumber_cm⁻¹": 1035, "shift_cm⁻¹": -4.5}], "by_method_cm⁻¹": {"r²SCAN": 1040, "HSE06": 1035, "PBEsol": 1029, "RPBE": 1023, "r²SCAN in the larger cell": 1050}, "methods'_range_as_%_of_their_mean": 1.6}], "light_atoms_in_r²SCAN": [{"atom": "H#1", "neighbours_Å": {"O#2": 0.998, "Mg#3": 1.971}, "angle_between_them_°": 91, "nearest_N_O_or_F_that_it_faces": "O#4, at 1.72 Å from it and 2.65 Å from O#2, with an angle of 154° at the H", "principal_axes": [{"axis": "-0.02 0.63 0.78", "force_constant_eV/Å²": 33.2, "own_wavenumber_cm⁻¹": 2994, "quartiles_cm⁻¹": [3090, 3090, 3090]}, {"axis": "-0.60 0.61 -0.51", "force_constant_eV/Å²": 6.64, "own_wavenumber_cm⁻¹": 1338, "quartiles_cm⁻¹": [1360, 1360, 1360]}, {"axis": "0.80 0.48 -0.37", "force_constant_eV/Å²": 3.5, "own_wavenumber_cm⁻¹": 971, "quartiles_cm⁻¹": [1040, 1040, 1040]}], "harmonic_zero_point_energy_saved_by_D_meV": 94}], "bonds_by_method_Å": {"H#1–O#2": {"r²SCAN": 0.998, "HSE06": 0.993, "PBEsol": 1.026, "RPBE": 1.008, "r²SCAN in the larger cell": 0.999}, "H#1···O#4": {"r²SCAN": 1.716, "HSE06": 1.718, "PBEsol": 1.652, "RPBE": 1.699, "r²SCAN in the larger cell": 1.718}}, "host_crystal": {"primitive_cell_Å": ["-4.7596 0.0000 0.0000", "2.3798 -4.1219 0.0000", "-2.3798 1.3740 4.3321"], "supercell_matrices": {"80 sites": [[-2, -2, 0], [-2, 0, 0], [0, 0, -2]]}}, "run_times": ["r²SCAN relaxation, force constants and local modes, in VASP, in the small cell (81 atoms): 1,393 s on 16 vCPUs (AMD EPYC).", "HSE06 relaxation and displacements, in VASP, in the small cell (81 atoms): 754 s on 16 vCPUs (Intel Xeon).", "PBEsol relaxation and displacements, in VASP, in the small cell (81 atoms): 148 s on 16 vCPUs (AMD EPYC).", "RPBE relaxation and displacements, in VASP, in the small cell (81 atoms): 329 s on 16 vCPUs (Intel Xeon).", "r²SCAN relaxation and displacements, in VASP, in the main cell (191 atoms): 2,171 s on 16 vCPUs (AMD EPYC).", "r²SCAN single point at another spin, in VASP, in the small cell (81 atoms): 194 s on 16 vCPUs (Intel Xeon)."]}